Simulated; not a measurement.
{"property": "segregation of a dopant, solute or vacancy to a planar fault", "host": "W", "host_structure": "bcc", "fault": "coherent twin boundary on (1 1 2)", "guest": "Hf on a site of W", "series": ["Guests on sites of W at the coherent twin boundary on (1 1 2) in bcc W"], "definition": "A segregation energy is that of the cell with the guest at a site, less that with it at the reference, 9.1 Å from the fault's middle. A negative one means that the fault binds the guest. The crystal is mirrored across the boundary.", "method": "r²SCAN, with plane waves and PAW, in a fixed periodic cell of 168 sites, in which the faults lie 18 Å apart and the guest 9.0 Å from its images. The learned potential PET-MAD, which knows no charge, relaxed 15 starts, with the guest or its neighbours pushed off each site. r²SCAN relaxed every atom, from each ideal site, keeping each start's symmetry, with each grain's centre held sideways, and also the joint centre of the two twin planes. The plane waves faded out smoothly about a cutoff of 330 eV, with Gaussian smearing of 0.2 eV, and energies are taken to zero width. It was relaxed on 4×4×1 k-points, and its energy is on 7×7×2. The DFT code's search for lower electronic states ran on each final structure, on the coarser mesh, and included magnetic ones. PBEsol and RPBE repeated the main sites as single points on r²SCAN's structures, at 330 and 330 eV. The structures were scaled by 0.995 for PBEsol and 1.009 for RPBE, which brings the pure host to that functional's own volume. There is no spin–orbit coupling, and no vibration or temperature. Neighbours are listed out to 3.35 Å, or to 1.22 times the nearest one's distance if that is more.", "known_errors": "These segregation energies haven't been checked against measurements. Wider or longer cells, or denser k-meshes, moved the energies of ten substitutional solutes in nonmagnetic elemental metals by 0.005 eV (5%) on average, and at most by 0.02. Larger cells weren't tried in compounds. A search with three times the starts and no symmetry changed one of 13 cases drawn at random, none of them an interstitial, by over 0.01 eV. That was Ni in TiN, by 0.06, which can leave its site in several directions. A metal's expansion is an estimate, corrected by the finer mesh's stress and a guessed stiffness, and can differ by 0.05 Å from its relaxed structure's.", "segregation_energy_on_the_site_nearest_the_fault's_middle_eV": {"r2SCAN": -0.094, "PBEsol": -0.04, "RPBE": -0.075}, "agreement": "The methods agree on the sign. They span 0.054, or 78% of their mean size.", "sites": [{"height_ang": 0.0, "segregation_energy_eV": {"r2SCAN": -0.094, "PBEsol": -0.04, "RPBE": -0.075}, "r2SCAN": {"without_the_guest": {"neighbours_ang": "2 W at 2.744, 6 W at 2.787, 4 W at 3.190, 2 W at 3.215", "bader_charge_e": 0.02}, "neighbours_ang": "1 W at 2.797, 2 W at 2.821, 1 W at 2.826, 4 W at 2.836, 4 W at 3.184, 2 W at 3.233", "move_off_the_site_ang": 0.02, "bader_charge_e": 1.34, "segregation_on_the_coarser_mesh_eV": -0.094}}, {"height_ang": -1.37, "segregation_energy_eV": {"r2SCAN": 0.018, "PBEsol": 0.062, "RPBE": 0.039}, "r2SCAN": {"without_the_guest": {"neighbours_ang": "1 W at 2.721, 2 W at 2.729, 3 W at 2.743, 2 W at 2.788, 1 W at 3.154, 2 W at 3.161, 2 W at 3.190", "bader_charge_e": -0.02}, "neighbours_ang": "1 W at 2.768, 2 W at 2.780, 1 W at 2.785, 1 W at 2.820, 1 W at 2.831, 2 W at 2.847, 2 W at 3.159, 1 W at 3.167, 2 W at 3.201", "move_off_the_site_ang": 0.07, "bader_charge_e": 1.28, "segregation_on_the_coarser_mesh_eV": 0.016}}, {"height_ang": -2.63, "segregation_energy_eV": {"r2SCAN": 0.103}, "r2SCAN": {"without_the_guest": {"neighbours_ang": "2 W at 2.729, 3 W at 2.743, 2 W at 2.752, 1 W at 2.785, 4 W at 3.163, 1 W at 3.172, 1 W at 3.215", "bader_charge_e": 0.0}, "neighbours_ang": "2 W at 2.776, 1 W at 2.781, 1 W at 2.787, 1 W at 2.793, 2 W at 2.799, 1 W at 2.831, 4 W at 3.169, 1 W at 3.191, 1 W at 3.215", "move_off_the_site_ang": 0.01, "bader_charge_e": 1.3, "segregation_on_the_coarser_mesh_eV": 0.094}}, {"height_ang": -7.81, "segregation_energy_eV": {"r2SCAN": 0.017}, "r2SCAN": {"without_the_guest": {"neighbours_ang": "7 W at 2.745, 1 W at 2.749, 6 W at 3.170", "bader_charge_e": 0.0}, "neighbours_ang": "6 W at 2.787, 2 W at 2.793, 6 W at 3.177", "move_off_the_site_ang": 0.0, "bader_charge_e": 1.3, "segregation_on_the_coarser_mesh_eV": 0.017}}, {"height_ang": -9.11, "role": "the reference", "stands_at_eV": 0.0, "r2SCAN": {"without_the_guest": {"neighbours_ang": "8 W at 2.745, 6 W at 3.169", "bader_charge_e": 0.0}, "neighbours_ang": "2 W at 2.784, 6 W at 2.790, 6 W at 3.176", "move_off_the_site_ang": 0.0, "bader_charge_e": 1.31}}], "relaxation_volume_at_the_reference_from_the_cell's_pressure_r2SCAN_ang3": 3.6, "clean_fault_r2SCAN": {"energy_mJ_per_m2": 827, "expansion_along_the_normal_ang": 0.09, "volume_for_each_site_ang3": 16.0}, "perfect_crystal_r2SCAN": {"space_group": "Im-3m (229)", "unstrained_cell_to_which_the_indices_refer": {"a_ang": 3.169, "b_ang": 3.169, "c_ang": 3.169, "alpha": 90.0, "beta": 90.0, "gamma": 90.0}, "bulk_modulus_at_fixed_shape_and_sites_GPa": 319}, "structures_r2SCAN": {"about": "The atoms are those nearest the guest, in Å from it, with z along the fault's normal.", "cell_ang": [[0.0, -8.963, 0.0], [8.233, 4.482, 0.0], [0.0, 0.0, 36.425]], "at_a_height_of_0.0_ang": ["Hf 0.000 0.000 0.000", "W -2.797 0.000 0.000", "W -0.894 0.000 -2.675", "W -0.894 0.000 2.675", "W 2.826 0.000 0.000", "W 0.969 -2.274 -1.391", "W 0.969 -2.274 1.391", "W 0.969 2.274 -1.391", "W 0.969 2.274 1.391", "W -1.797 2.239 -1.377", "W -1.797 2.239 1.377", "W -1.797 -2.239 -1.377", "W -1.797 -2.239 1.377", "W 1.858 0.000 -2.646", "W 1.858 0.000 2.646", "W 0.017 4.482 0.000", "W -3.637 0.000 -2.647", "W -3.637 0.000 2.647", "W 3.700 -2.238 -1.378", "W 3.700 -2.238 1.378", "W 3.700 2.238 -1.378", "W 3.700 2.238 1.378", "W 0.043 -2.246 -3.950", "W 0.043 -2.246 3.950", "W 0.043 2.246 -3.950", "W 0.043 2.246 3.950"], "at_the_reference": ["Hf 0.000 0.000 0.000", "W 2.784 0.000 -0.002", "W -2.784 0.000 0.002", "W -0.927 2.276 1.317", "W 0.927 2.276 -1.317", "W -0.927 -2.276 1.317", "W 0.927 -2.276 -1.317", "W -0.931 0.000 -2.633", "W 0.931 0.000 2.633", "W -1.836 2.242 -1.300", "W 1.836 2.242 1.300", "W -1.836 -2.242 -1.300", "W 1.836 -2.242 1.300", "W -1.826 0.000 2.600", "W 1.826 0.000 -2.600", "W 0.000 -4.482 0.000", "W -3.658 -2.241 1.304", "W 3.658 2.241 -1.304", "W -3.658 2.241 1.304", "W 3.658 -2.241 -1.304", "W 3.671 0.000 2.599", "W -3.671 0.000 -2.599", "W 0.007 2.246 3.899", "W -0.007 2.246 -3.899", "W 0.007 -2.246 3.899", "W -0.007 -2.246 -3.899"]}, "run_times": ["r²SCAN relaxation of the perfect crystal, in the DFT code (1 atoms): 11 s on 8 vCPUs (AMD EPYC).", "a search of a boundary's structures on the learned potential PET-MAD (28 atoms): 39 s on 16 vCPUs (Intel Xeon).", "r²SCAN relaxation of a fault, with single points of it and of the perfect crystal, in the DFT code (28 atoms): 978 s on 16 vCPUs (AMD EPYC).", "a search of a guest's sites and forms on the learned potential PET-MAD (168 atoms): 41 s on 16 vCPUs (AMD EPYC).", "r²SCAN runs of the wide cell without a guest, in the DFT code, 2 runs (168 atoms): 194 to 742 s each on 16 vCPUs (AMD EPYC, AMD EPYC 9755).", "r²SCAN relaxation and single point of a guest at one site, in the DFT code, 5 runs (168 atoms): 1,207 to 2,982 s each on 32 vCPUs (AMD EPYC, AMD EPYC 9755).", "PBEsol search for the perfect crystal's volume, in the DFT code (1 atoms): 5 s on 8 vCPUs (AMD EPYC).", "PBEsol single points on r²SCAN's structures, in the DFT code, 3 runs (168 atoms): 1,015 to 1,395 s each on 16 vCPUs (AMD EPYC, Intel Xeon).", "RPBE search for the perfect crystal's volume, in the DFT code (1 atoms): 5 s on 8 vCPUs (AMD EPYC).", "RPBE single points on r²SCAN's structures, in the DFT code, 3 runs (168 atoms): 1,293 to 3,645 s each on 16 vCPUs (Intel Xeon)."]}